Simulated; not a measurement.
{"series": "Local modes of Ti_Al–H_i in wurtzite AlN, by charge", "what_changes": "the charge", "about": "These values are gathered from the members' own records, and the series may have further members that aren't given here. A pair of members is compared in the methods that have both. The methods disagree on it if two put it in opposite orders, each by more than any stated margin, and it's otherwise too close to tell if one is within that margin. Signs are counted likewise. A percentage is null where the mean size is within the margin. Agreement between methods doesn't show that they're right.", "quantities": [{"quantity": "the harmonic wavenumber of the highest local vibrational mode of the defect's light atoms and their neighbours, in cm⁻¹", "methods_and_checks": ["Plane-wave PAW DFT in VASP, by finite displacements, in cells of 64 to 224 sites. Each method relaxes the defect itself, on one fixed lattice. A mode counts as local only outside the host's phonon bands, so a defect with none may still vibrate faster than one whose mode lies in a gap between them. Another method's value is for the mode that is highest in r²SCAN, though it may not be that method's own highest. It's r²SCAN's value times their ratio, which may be from a smaller cell or fewer k-points. A small v is a vacancy. For modes of H, r²SCAN passed a check against 43 measured lines, mostly stretches, in Si, Ge, III–V and II–VI compounds and oxides. Taking the anharmonic fundamental where one is given, it was 3.3% off on average and 12% at worst, and its changes between defects in one host were 15% off, with the right sign in all 61 that were over 3%. Ten of those stretches have only a harmonic value, which was 5% too high on average. With the same anharmonic shifts, HSE06 was about 4% off (mostly too high), PBEsol 6% (mostly too low) and RPBE 3%."], "members": [{"member": "-1", "note": "In r²SCAN it lies 107% above the host's phonon bands. The light atom with the largest share is H (98%), which is nearest to Ti at 1.73 Å and Al at 1.78 Å.", "r²SCAN": 1855.0, "HSE06": 1854.0, "PBEsol": 1803.0, "RPBE": 1809.0}, {"member": "0", "note": "In r²SCAN it lies 104% above the host's phonon bands. The light atom with the largest share is H (98%), which is nearest to Ti at 1.72 Å and Al at 1.83 Å.", "r²SCAN": 1831.0, "HSE06": 1838.0, "PBEsol": 1764.0, "RPBE": 1776.0}], "agreement": {"margin": 10.0, "all methods": {"on_each_member's_sign": {"agree": 2, "disagree": 0}, "on_each_pair's_order": {"agree": 1, "disagree": 0}}, "HSE06 against r²SCAN": {"on_each_member's_sign": {"agree": 2, "disagree": 0}, "on_each_pair's_order": {"agree": 1, "disagree": 0}, "mean_difference": 3.0, "mean_absolute_difference_as_percent_of_the_mean_size": 0.2, "mean_absolute_difference_in_changes_between_members_as_percent_of_their_mean_size": 33.3}, "PBEsol against r²SCAN": {"on_each_member's_sign": {"agree": 2, "disagree": 0}, "on_each_pair's_order": {"agree": 1, "disagree": 0}, "mean_difference": -59.5, "mean_absolute_difference_as_percent_of_the_mean_size": 3.2, "mean_absolute_difference_in_changes_between_members_as_percent_of_their_mean_size": 62.5}, "RPBE against r²SCAN": {"on_each_member's_sign": {"agree": 2, "disagree": 0}, "on_each_pair's_order": {"agree": 1, "disagree": 0}, "mean_difference": -50.5, "mean_absolute_difference_as_percent_of_the_mean_size": 2.7, "mean_absolute_difference_in_changes_between_members_as_percent_of_their_mean_size": 37.5}}}]}